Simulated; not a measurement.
{"material": "Pbam Pb₃O₄(110) on I4₁/amd ZrSiO₄(100)", "family": "junctions of semiconductors and insulators", "design": {"substrate": "ZrSiO4", "film": "Pb3O4", "fit": 1}, "method": "One abrupt interface between two stoichiometric slabs in vacuum, at 0 K, with the film strained to the substrate. Indices are on the axes of each space group's standard setting. Each crystal was relaxed beforehand in r²SCAN+rVV10 in VASP. The learned potential PET-MAD ranked its faces and endings, and with D3 chose the arrangement, and but for magnetic metals and some other magnets set the film's thinning and inner displacements and each slab's far face, which DFT holds as they are. r²SCAN+rVV10 in our DFT code (PAW, 480 eV, dipole correction) relaxed up to 6 Å on each side of the interface, and the same atoms of each slab alone, for up to three pairs of endings. The values are those of the pair with the highest work of separation less the cost of its two cuts, which is the potential's less what the bare slabs gain in DFT. Band edges are those of the unstrained bulk crystals in HSE06, plus any spin–orbit shift from r²SCAN in VASP, lined up by the atoms' potentials in each slab's middle, and followed to the interface along any field there.", "check_against_measurements": {"summary": "The valence offsets were compared with published measurements on 103 pairs, whatever face was measured, and the conduction offsets on 40, many of them derived from measured gaps. They were 0.91 and 0.93 eV off (root mean square). Half of the valence offsets were within 0.38 eV, but 19 missed by over 1 eV, and the worst by 3.9 eV. Sorted afterwards, those with a face that is said to be made neutral by a partly filled plane, or with a warning of a field, did no better than predicting no change, and those with a gap of over 6 eV were about 1.2 eV off. The work and the dipole are unchecked. About a fifth of the library was added after this comparison: most of its magnets, ordered alloys and semimetals, every crystal of over 24 atoms, and those with Pr, Nd or a noble gas.", "properties": {"valence offset": {"bar": "missed, with a mean error in a change of 0.92 eV, against a bar of 0.35 and 1.76 for predicting no change", "least_change_taken_as_resolved": "0.95 eV"}, "conduction offset": {"bar": "missed, with a mean error in a change of 0.70 eV, against a bar of 0.35 and 1.42 for predicting no change", "least_change_taken_as_resolved": "0.95 eV"}}}, "warnings": ["Nothing tests how far the two crystals would react in time, or whether this interface could be grown. Other faces, endings or oxygen contents can give very different values."], "substrate": {"formula": "ZrSiO4", "space_group": "I4_1/amd", "lattice_lengths_A": [6.605, 6.605, 5.99], "face": "(100)", "cells_in_the_ending": 1, "outer_planes_before_relaxing": "O₂, Zr₂Si₂O₄ at 1.2 Å, O₂ at 2.4 Å", "on_the_relaxed_bare_face": "each element's outermost atom lies at a depth of 0.0 Å for O, 1.1 Å for Si and 1.2 Å for Zr", "hse06_gap_eV": 6.49, "r2scan_rvv10_gap_without_spin_orbit_coupling_eV": 5.27, "spin_orbit_coupling_included": true, "bare_ionisation_energy_eV": 9.0, "bare_electron_affinity_eV": 2.51}, "film": {"formula": "Pb3O4", "space_group": "Pbam", "lattice_lengths_A": [6.808, 9.883, 3.439], "face": "(110)", "cells_in_the_ending": 1, "outer_planes_before_relaxing": "Pb₂O, O at 0.5 Å, O₂ at 1.6 Å, Pb₂O at 2.0 Å", "on_the_relaxed_bare_face": "each element's outermost atom lies at a depth of 0.0 Å for O and 0.1 Å for Pb", "note": "The lattice lengths are the unstrained crystal's, and the bare levels the strained film's.", "hse06_gap_eV": 1.74, "r2scan_rvv10_gap_without_spin_orbit_coupling_eV": 1.23, "spin_orbit_coupling_included": true, "bare_ionisation_energy_eV": 5.59, "bare_electron_affinity_eV": 3.85}, "fit": "2 cells of Pb₃O₄(110) on 2 of ZrSiO₄(100), with [001] along [010], in 79.1 Å² and 256 atoms; the film is strained by −0.2% and −4.0% in the plane and +1.8% along its normal", "values": {"valence_offset_eV": 2.0, "conduction_offset_eV": -2.75, "work_of_separation_J_per_m2": 0.82, "shortest_distance_across_A": 2.02, "interface_dipole_eV": -1.41, "alignment": "straddling (type I), with the lower conduction edge in Pb₃O₄ and the higher valence edge in Pb₃O₄"}, "standard_errors": {}, "definitions": {"valence_offset_eV": "The film's valence edge less the substrate's.", "conduction_offset_eV": "The film's conduction edge less the substrate's.", "work_of_separation_J_per_m2": "The energy to part the interface into two relaxed slabs, with the film still strained.", "shortest_distance_across_A": "The shortest distance between an atom of the substrate and one of the film.", "interface_dipole_eV": "How far joining raises the film's levels against the substrate's, from where a common vacuum level puts them."}, "search": ["the learned potential PET-MAD, with D3's dispersion, relaxed 32 placings, and has a work of separation of 0.86 J/m² for this one", "ZrSiO₄ ends, before relaxing and in one cell of its face, in O₂, Zr₂Si₂O₄ at 1.2 Å, O₂ at 2.4 Å", "Pb₃O₄ ends, before relaxing and in one cell of its face, in Pb₂O, O at 0.5 Å, O₂ at 1.6 Å, Pb₂O at 2.0 Å"], "other_endings": [], "bonding": "shortest distance across 2.02 Å (O–Zr, the film's atom first); contacts within 1.17 times their covalent radii and 0.7 Å of both atoms' shortest: O–Zr 2.5 per nm² at 2.02–2.16 Å", "structure": {"cell_A": [[0.0, 6.605, 0.0], [-11.979, 0.0, 0.0], [0.0, 0.0, 56.0]], "symbols": "O O Zr Zr Si Si O O O O O O O O Zr Zr Si Si O O O O O O O O Zr Zr Si Si O O O O O O O O Zr Zr Si Si O O O O O O O O Zr Zr Si Si O O O O O O O O Zr Zr Si Si O O O O O O O O Zr Zr Si Si O O O O O O O O Zr Zr Si Si O O O O O O O O Zr Zr Si Si O O O O O O O O Zr Zr Si Si O O O O O O O O Zr Zr Si Si O O O O O O O O Zr Zr Si Si O O O O O O O Pb Pb O O O Pb Pb O O O Pb Pb O O Pb Pb O O O Pb Pb O O O Pb Pb O O Pb Pb O O O Pb Pb O O O Pb Pb O O Pb Pb O O O Pb Pb O O O Pb Pb O O Pb Pb O O O Pb Pb O O O Pb Pb O O Pb Pb O O O Pb Pb O O O Pb Pb O O Pb Pb O O O Pb Pb O O O Pb Pb O O Pb Pb O O O Pb Pb O O O Pb Pb O", "substrate_atoms": 144, "positions_from_the_learned_potential_A": [[-1.24, 3.3, 7.34], [-0.26, 6.6, 7.34], [-4.56, 6.6, 8.56], [-2.92, 3.3, 8.56], [-6.02, 3.3, 8.4], [-1.47, 6.6, 8.4], [-4.88, 2.11, 8.38], [-2.6, 1.19, 8.38], [-4.88, 4.49, 8.38], [-2.6, 5.41, 8.38], [-0.49, 6.6, 9.75], [-1.01, 3.3, 9.75], [-4.09, 6.6, 10.6], [-3.4, 3.3, 10.6], [-1.48, 3.3, 11.81], [-6.01, 6.61, 11.81], [-3.0, 6.6, 11.81], [-4.48, 3.3, 11.81], [-1.93, 5.38, 11.82], [-5.55, 4.52, 11.82], [-1.93, 1.22, 11.82], [-5.55, 2.08, 11.82], [-3.42, 3.3, 13.03], [-4.07, 0.0, 13.03], [-1.07, 3.3, 13.9], [-0.42, 0.0, 13.9], [-4.49, 0.0, 15.12], [-2.99, 3.3, 15.12], [-5.99, 3.3, 15.12], [-1.5, 0.0, 15.12], [-4.92, 2.08, 15.12], [-2.57, 1.22, 15.12], [-4.92, 4.52, 15.12], [-2.57, 5.39, 15.12], [-0.42, 0.0, 16.33], [-1.07, 3.3, 16.33], [-4.07, 0.0, 17.2], [-3.42, 3.3, 17.2], [-1.5, 3.3, 18.42], [-5.99, 0.0, 18.42], [-2.99, 0.0, 18.42], [-4.49, 3.3, 18.42], [-1.92, 5.39, 18.42], [-5.57, 4.52, 18.42], [-1.92, 1.22, 18.42], [-5.57, 2.08, 18.42], [-3.42, 3.3, 19.64], [-4.07, 0.0, 19.64], [-1.07, 3.3, 20.5], [-0.42, 0.0, 20.5], [-4.46, 0.0, 21.69], [-2.97, 3.3, 21.77], [-5.98, 3.3, 21.7], [-1.48, 6.6, 21.74], [-4.93, 2.08, 21.73], [-2.56, 1.21, 21.71], [-4.93, 4.53, 21.73], [-2.57, 5.39, 21.71], [-0.43, 6.61, 22.98], [-1.08, 3.3, 22.99], [-4.04, 6.61, 23.79], [-3.47, 3.3, 23.79], [-1.52, 3.3, 25.34], [-5.98, 6.6, 24.85], [-3.03, 6.6, 25.09], [-4.49, 3.3, 25.03], [-1.95, 5.39, 25.14], [-5.63, 4.5, 25.06], [-1.95, 1.21, 25.14], [-5.63, 2.11, 25.06], [-3.47, 3.3, 26.27], [-4.24, 6.6, 26.19], [-7.23, 3.3, 7.34], [-6.25, 6.6, 7.34], [-10.55, 6.6, 8.56], [-8.91, 3.3, 8.56], [-0.03, 3.3, 8.4], [-7.46, 6.6, 8.4], [-10.87, 2.11, 8.38], [-8.59, 1.19, 8.38], [-10.87, 4.49, 8.38], [-8.59, 5.41, 8.38], [-6.48, 6.6, 9.75], [-7.0, 3.3, 9.75], [-10.08, 6.6, 10.6], [-9.39, 3.3, 10.6], [-7.47, 3.3, 11.81], [-0.02, 6.61, 11.81], [-8.99, 6.6, 11.81], [-10.47, 3.3, 11.81], [-7.92, 5.38, 11.82], [-11.54, 4.52, 11.82], [-7.92, 1.22, 11.82], [-11.54, 2.08, 11.82], [-9.41, 3.3, 13.03], [-10.06, 0.0, 13.03], [-7.06, 3.3, 13.9], [-6.41, 0.0, 13.9], [-10.48, 0.0, 15.12], [-8.98, 3.3, 15.12], [0.0, 3.3, 15.12], [-7.49, 0.0, 15.12], [-10.91, 2.08, 15.12], [-8.56, 1.22, 15.12], [-10.91, 4.52, 15.12], [-8.56, 5.39, 15.12], [-6.41, 0.0, 16.33], [-7.06, 3.3, 16.33], [-10.06, 0.0, 17.2], [-9.41, 3.3, 17.2], [-7.49, 3.3, 18.42], [0.0, 0.0, 18.42], [-8.98, 0.0, 18.42], [-10.48, 3.3, 18.42], [-7.91, 5.39, 18.42], [-11.56, 4.52, 18.42], [-7.91, 1.22, 18.42], [-11.56, 2.08, 18.42], [-9.41, 3.3, 19.64], [-10.06, 0.0, 19.64], [-7.06, 3.3, 20.5], [-6.41, 0.0, 20.5], [-10.51, 0.0, 21.75], [-9.02, 3.3, 21.68], [-0.03, 3.3, 21.76], [-7.51, 6.6, 21.68], [-10.92, 2.09, 21.72], [-8.56, 1.22, 21.72], [-10.92, 4.52, 21.72], [-8.56, 5.38, 21.72], [-6.41, 6.61, 22.89], [-7.08, 3.3, 22.92], [-10.04, 6.6, 23.82], [-9.44, 3.3, 23.74], [-7.54, 3.3, 24.91], [-0.04, 6.6, 25.18], [-8.98, 6.6, 25.03], [-10.46, 3.3, 25.01], [-7.86, 5.41, 25.03], [-11.52, 4.53, 25.13], [-7.87, 1.2, 25.03], [-11.52, 2.07, 25.13], [-9.28, 3.3, 26.14], [-10.0, 6.61, 26.27], [-3.15, 6.58, 48.66], [-10.67, 1.63, 48.51], [-4.67, 1.63, 48.46], [-8.26, 1.63, 48.16], [-0.69, 1.63, 47.19], [-10.31, 6.58, 47.01], [-2.09, 6.58, 46.81], [-8.09, 6.58, 46.78], [-5.92, 6.58, 46.53], [-3.49, 1.63, 46.37], [-7.99, 1.63, 45.31], [-11.52, 1.63, 44.98], [-5.54, 1.62, 44.95], [-1.15, 6.58, 44.85], [-6.93, 6.59, 43.01], [-2.5, 1.64, 42.88], [-8.53, 1.63, 42.83], [-0.05, 1.64, 42.52], [-4.57, 1.64, 41.48], [-2.11, 6.59, 41.31], [-5.95, 6.59, 41.06], [-11.94, 6.59, 41.06], [-9.79, 6.59, 40.82], [-7.32, 1.63, 40.65], [-11.85, 1.64, 39.61], [-3.37, 1.65, 39.3], [-9.39, 1.63, 39.25], [-4.97, 6.59, 39.12], [-10.79, 6.59, 37.31], [-6.36, 1.64, 37.17], [-0.4, 1.63, 37.13], [-3.9, 1.64, 36.81], [-8.43, 1.64, 35.78], [-5.97, 6.59, 35.6], [-9.8, 6.59, 35.36], [-3.81, 6.59, 35.36], [-1.66, 6.59, 35.11], [-11.18, 1.63, 34.94], [-3.73, 1.64, 33.9], [-7.23, 1.65, 33.59], [-1.27, 1.63, 33.54], [-8.82, 6.59, 33.41], [-2.47, 6.6, 31.42], [-10.24, 1.62, 31.51], [-4.13, 1.63, 31.43], [-7.86, 1.59, 31.2], [-0.31, 1.68, 29.84], [-9.89, 6.6, 29.79], [-1.58, 6.6, 29.37], [-7.66, 6.6, 29.68], [-5.48, 6.6, 29.5], [-3.03, 1.6, 29.05], [-7.71, 1.69, 28.35], [-10.68, 1.69, 27.98], [-5.07, 1.7, 28.01], [-0.36, 0.0, 27.31], [-3.15, 3.28, 48.66], [-10.67, 4.93, 48.51], [-4.67, 4.93, 48.46], [-8.26, 4.93, 48.16], [-0.69, 4.93, 47.19], [-10.31, 3.28, 47.01], [-2.09, 3.28, 46.81], [-8.09, 3.28, 46.78], [-5.92, 3.27, 46.53], [-3.49, 4.93, 46.37], [-7.99, 4.93, 45.31], [-11.52, 4.93, 44.98], [-5.54, 4.92, 44.95], [-1.15, 3.28, 44.85], [-6.93, 3.29, 43.01], [-2.5, 4.95, 42.88], [-8.53, 4.93, 42.83], [-0.05, 4.94, 42.52], [-4.57, 4.95, 41.48], [-2.11, 3.29, 41.31], [-5.95, 3.29, 41.06], [-11.94, 3.29, 41.06], [-9.79, 3.29, 40.82], [-7.32, 4.93, 40.65], [-11.85, 4.94, 39.61], [-3.37, 4.95, 39.3], [-9.39, 4.93, 39.25], [-4.97, 3.29, 39.12], [-10.79, 3.29, 37.31], [-6.36, 4.95, 37.17], [-0.4, 4.93, 37.13], [-3.9, 4.94, 36.81], [-8.43, 4.95, 35.78], [-5.97, 3.29, 35.6], [-9.8, 3.29, 35.36], [-3.81, 3.29, 35.36], [-1.66, 3.29, 35.11], [-11.18, 4.93, 34.94], [-3.73, 4.94, 33.9], [-7.23, 4.95, 33.59], [-1.27, 4.93, 33.54], [-8.82, 3.29, 33.41], [-2.58, 3.3, 31.38], [-10.24, 4.99, 31.51], [-4.13, 4.98, 31.43], [-7.86, 5.0, 31.2], [-0.31, 4.92, 29.84], [-9.83, 3.3, 30.07], [-1.68, 3.3, 29.33], [-7.64, 3.3, 29.79], [-5.48, 3.3, 29.77], [-3.03, 5.0, 29.05], [-7.72, 4.92, 28.35], [-10.66, 4.92, 27.98], [-5.07, 4.89, 28.01], [-0.89, 3.3, 27.28]], "relaxed_positions_A": [[-1.24, 3.3, 7.34], [-0.26, 6.6, 7.34], [-4.56, 6.6, 8.56], [-2.92, 3.3, 8.56], [-6.02, 3.3, 8.4], [-1.47, 6.6, 8.4], [-4.88, 2.11, 8.38], [-2.6, 1.19, 8.38], [-4.88, 4.49, 8.38], [-2.6, 5.41, 8.38], [-0.49, 6.6, 9.75], [-1.01, 3.3, 9.75], [-4.09, 6.6, 10.6], [-3.4, 3.3, 10.6], [-1.48, 3.3, 11.81], [-6.01, 6.61, 11.81], [-3.0, 6.6, 11.81], [-4.48, 3.3, 11.81], [-1.93, 5.38, 11.82], [-5.55, 4.52, 11.82], [-1.93, 1.22, 11.82], [-5.55, 2.08, 11.82], [-3.42, 3.3, 13.03], [-4.07, 0.0, 13.03], [-1.07, 3.3, 13.9], [-0.42, 0.0, 13.9], [-4.49, 0.0, 15.12], [-2.99, 3.3, 15.12], [-5.99, 3.3, 15.12], [-1.5, 0.0, 15.12], [-4.92, 2.08, 15.12], [-2.57, 1.22, 15.12], [-4.92, 4.52, 15.12], [-2.57, 5.39, 15.12], [-0.42, 0.0, 16.33], [-1.07, 3.3, 16.33], [-4.07, 0.0, 17.2], [-3.42, 3.3, 17.2], [-1.5, 3.3, 18.42], [-5.99, 0.0, 18.42], [-2.99, 0.0, 18.42], [-4.49, 3.3, 18.42], [-1.92, 5.39, 18.42], [-5.57, 4.52, 18.42], [-1.92, 1.22, 18.42], [-5.57, 2.08, 18.42], [-3.42, 3.3, 19.64], [-4.07, 0.0, 19.64], [-1.07, 3.3, 20.5], [-0.42, 0.0, 20.5], [-4.46, -0.0, 21.69], [-2.97, 3.3, 21.76], [-5.98, 3.3, 21.71], [-1.48, 6.61, 21.75], [-4.93, 2.07, 21.72], [-2.56, 1.21, 21.72], [-4.93, 4.53, 21.72], [-2.56, 5.39, 21.72], [-0.43, 6.6, 22.99], [-1.08, 3.3, 22.99], [-4.04, 6.6, 23.79], [-3.48, 3.3, 23.78], [-1.52, 3.3, 25.35], [-5.98, 6.6, 24.85], [-3.04, 6.6, 25.09], [-4.5, 3.3, 25.02], [-1.95, 5.39, 25.15], [-5.63, 4.5, 25.05], [-1.95, 1.21, 25.15], [-5.63, 2.11, 25.05], [-3.48, 3.3, 26.27], [-4.24, 6.6, 26.19], [-7.23, 3.3, 7.34], [-6.25, 6.6, 7.34], [-10.55, 6.6, 8.56], [-8.91, 3.3, 8.56], [-0.03, 3.3, 8.4], [-7.46, 6.6, 8.4], [-10.87, 2.11, 8.38], [-8.59, 1.19, 8.38], [-10.87, 4.49, 8.38], [-8.59, 5.41, 8.38], [-6.48, 6.6, 9.75], [-7.0, 3.3, 9.75], [-10.08, 6.6, 10.6], [-9.39, 3.3, 10.6], [-7.47, 3.3, 11.81], [-0.02, 6.61, 11.81], [-8.99, 6.6, 11.81], [-10.47, 3.3, 11.81], [-7.92, 5.38, 11.82], [-11.54, 4.52, 11.82], [-7.92, 1.22, 11.82], [-11.54, 2.08, 11.82], [-9.41, 3.3, 13.03], [-10.06, 0.0, 13.03], [-7.06, 3.3, 13.9], [-6.41, 0.0, 13.9], [-10.48, 0.0, 15.12], [-8.98, 3.3, 15.12], [0.0, 3.3, 15.12], [-7.49, 0.0, 15.12], [-10.91, 2.08, 15.12], [-8.56, 1.22, 15.12], [-10.91, 4.52, 15.12], [-8.56, 5.39, 15.12], [-6.41, 0.0, 16.33], [-7.06, 3.3, 16.33], [-10.06, 0.0, 17.2], [-9.41, 3.3, 17.2], [-7.49, 3.3, 18.42], [0.0, 0.0, 18.42], [-8.98, 0.0, 18.42], [-10.48, 3.3, 18.42], [-7.91, 5.39, 18.42], [-11.56, 4.52, 18.42], [-7.91, 1.22, 18.42], [-11.56, 2.08, 18.42], [-9.41, 3.3, 19.64], [-10.06, 0.0, 19.64], [-7.06, 3.3, 20.5], [-6.41, 0.0, 20.5], [-10.51, -0.0, 21.75], [-9.01, 3.3, 21.68], [-0.03, 3.3, 21.76], [-7.51, 6.61, 21.68], [-10.92, 2.09, 21.72], [-8.56, 1.22, 21.72], [-10.92, 4.52, 21.72], [-8.56, 5.38, 21.72], [-6.41, 6.6, 22.89], [-7.08, 3.3, 22.92], [-10.04, 6.6, 23.82], [-9.44, 3.3, 23.74], [-7.55, 3.3, 24.92], [-0.05, 6.6, 25.19], [-8.98, 6.6, 25.05], [-10.46, 3.3, 25.01], [-7.86, 5.41, 25.04], [-11.52, 4.53, 25.13], [-7.86, 1.19, 25.04], [-11.52, 2.07, 25.13], [-9.28, 3.3, 26.14], [-10.01, 6.6, 26.28], [-3.13, 6.58, 48.66], [-10.65, 1.63, 48.5], [-4.65, 1.63, 48.45], [-8.25, 1.63, 48.16], [-0.68, 1.63, 47.18], [-10.3, 6.58, 47.0], [-2.07, 6.58, 46.81], [-8.08, 6.58, 46.78], [-5.9, 6.58, 46.53], [-3.47, 1.63, 46.37], [-7.97, 1.63, 45.31], [-11.5, 1.63, 44.97], [-5.52, 1.62, 44.95], [-1.13, 6.58, 44.84], [-6.91, 6.59, 43.01], [-2.48, 1.65, 42.88], [-8.51, 1.63, 42.83], [-0.03, 1.64, 42.51], [-4.56, 1.65, 41.48], [-2.09, 6.59, 41.31], [-5.93, 6.59, 41.06], [-11.92, 6.59, 41.06], [-9.77, 6.59, 40.81], [-7.31, 1.63, 40.65], [-11.84, 1.64, 39.61], [-3.35, 1.65, 39.3], [-9.38, 1.63, 39.24], [-4.95, 6.59, 39.12], [-10.77, 6.59, 37.3], [-6.34, 1.65, 37.17], [-0.39, 1.63, 37.12], [-3.89, 1.64, 36.81], [-8.41, 1.65, 35.77], [-5.95, 6.59, 35.6], [-9.79, 6.59, 35.36], [-3.8, 6.59, 35.35], [-1.65, 6.59, 35.11], [-11.16, 1.63, 34.94], [-3.71, 1.64, 33.9], [-7.21, 1.65, 33.59], [-1.25, 1.63, 33.54], [-8.81, 6.59, 33.41], [-2.46, 6.6, 31.41], [-10.22, 1.62, 31.53], [-4.12, 1.62, 31.4], [-7.86, 1.59, 31.2], [-0.31, 1.69, 29.84], [-9.9, 6.6, 29.8], [-1.57, 6.6, 29.37], [-7.67, 6.6, 29.68], [-5.5, 6.6, 29.49], [-3.03, 1.6, 29.05], [-7.74, 1.68, 28.35], [-10.66, 1.68, 28.0], [-5.08, 1.71, 28.01], [-0.36, 0.0, 27.33], [-3.13, 3.28, 48.66], [-10.65, 4.93, 48.5], [-4.65, 4.93, 48.45], [-8.25, 4.93, 48.16], [-0.68, 4.93, 47.18], [-10.3, 3.28, 47.0], [-2.07, 3.28, 46.81], [-8.08, 3.28, 46.78], [-5.9, 3.28, 46.53], [-3.47, 4.93, 46.37], [-7.97, 4.93, 45.31], [-11.5, 4.93, 44.97], [-5.52, 4.92, 44.95], [-1.13, 3.28, 44.84], [-6.91, 3.29, 43.01], [-2.48, 4.95, 42.88], [-8.51, 4.93, 42.83], [-0.03, 4.94, 42.51], [-4.56, 4.95, 41.48], [-2.09, 3.29, 41.31], [-5.93, 3.29, 41.06], [-11.92, 3.29, 41.06], [-9.77, 3.29, 40.81], [-7.31, 4.93, 40.65], [-11.84, 4.95, 39.61], [-3.35, 4.95, 39.3], [-9.38, 4.93, 39.24], [-4.95, 3.29, 39.12], [-10.77, 3.29, 37.3], [-6.34, 4.95, 37.17], [-0.39, 4.93, 37.12], [-3.89, 4.94, 36.81], [-8.41, 4.95, 35.77], [-5.95, 3.29, 35.6], [-9.79, 3.29, 35.36], [-3.8, 3.29, 35.35], [-1.65, 3.29, 35.11], [-11.16, 4.93, 34.94], [-3.71, 4.95, 33.9], [-7.21, 4.95, 33.59], [-1.25, 4.93, 33.54], [-8.81, 3.29, 33.41], [-2.58, 3.3, 31.36], [-10.22, 4.98, 31.53], [-4.13, 4.98, 31.4], [-7.86, 5.0, 31.2], [-0.31, 4.92, 29.84], [-9.83, 3.3, 30.07], [-1.69, 3.3, 29.32], [-7.65, 3.3, 29.79], [-5.49, 3.3, 29.76], [-3.03, 5.01, 29.05], [-7.75, 4.92, 28.35], [-10.64, 4.92, 28.0], [-5.08, 4.89, 28.01], [-0.89, 3.3, 27.27]], "largest_force_eV_per_A": 0.049}, "run_times": ["structure search with the learned potential PET-MAD and D3 (256 atoms): 577 s on 16 vCPUs (AMD EPYC).", "r²SCAN+rVV10 potentials and edges of a bulk crystal in our DFT code, 2 runs (12 to 14 atoms): 5 to 8 s each on 16 vCPUs (AMD EPYC).", "HSE06 band edges of a bulk crystal in our DFT code, 2 runs (12 to 14 atoms): 9 to 11 s each on 16 vCPUs (AMD EPYC, Intel Xeon).", "r²SCAN+rVV10 relaxation of a slab in our DFT code, 3 runs (112 to 256 atoms): 154 to 1,078 s each on 16 vCPUs (Intel Xeon).", "r²SCAN+rVV10 single point of a slab in our DFT code, 3 runs (112 to 256 atoms): 73 to 421 s each on 16 vCPUs (Intel Xeon)."]}